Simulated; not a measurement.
{"material": "Fm-3m Ca(100) on P4/nmm SrHBr(001)", "family": "metals on semiconductors and insulators", "design": {"substrate": "SrHBr", "film": "Ca", "fit": 1}, "method": "One abrupt interface between two stoichiometric slabs in vacuum, at 0 K, with the film strained to the substrate. Indices are on the axes of each space group's standard setting. Each crystal was relaxed beforehand in r²SCAN+rVV10 in VASP. The learned potential PET-MAD ranked its faces and endings, and with D3 chose the arrangement, and but for magnetic metals and some other magnets set the film's thinning and inner displacements and each slab's far face, which DFT holds as they are. r²SCAN+rVV10 in our DFT code (PAW, 480 eV, dipole correction) relaxed up to 6 Å on each side of the interface, and the same atoms of each slab alone, for up to three pairs of endings. The values are those of the pair with the highest work of separation less the cost of its two cuts, which is the potential's less what the bare slabs gain in DFT. Band edges are those of the unstrained bulk crystals in HSE06, plus any spin–orbit shift from r²SCAN in VASP, lined up by the atoms' potentials in each slab's middle, and followed to the interface along any field there.", "check_against_measurements": {"summary": "The barriers were compared with published measurements on 249 pairs, whatever face was measured and with a pair's two barriers related by its measured gap, and were 0.45 eV off for electrons and 0.53 for holes (root mean square), with the largest misses on wide gaps. Their differences between two substrates under one metal beat predicting none, though for electrons only narrowly without the gaps of over 5 eV, but those between two metals on one substrate didn't: they were 0.44 eV off against 0.38, though 70% of those measured at 0.2 eV or more had the right sign. The works were compared with those of 62 pairs, mostly from liquid drops on ceramics or glass and then raised by 28% (the median by which the solid metals' calculated surface energies exceed their liquids' measured surface tensions), and were 0.76 J/m² too high on average, most of all on nitrides, SiC and diamond, and their differences were worse than predicting none (1.04 against 0.54 J/m²). The dipole is unchecked. Where two metals' barriers were calculated to differ by 0.65 eV or more, the measured difference was typically a third of that, so a ranking of metals is the calculation's, and may not hold in real contacts. The 25 electron barriers that were calculated at 0.6 eV or less, with 1.5 eV or more for holes, were 0.5 eV too low on average. About a fifth of the library was added after this comparison: most of its magnets, ordered alloys and semimetals, every crystal of over 24 atoms, and those with Pr, Nd or a noble gas. Eleven electron barriers with those metals, seven of them Cr's, were then 0.77 eV off, or 0.43 without Cr on BN, which was 2.2 eV too low. Three more were stopped unfinished.", "properties": {"electron barrier": {"bar": "missed, with an error in a change of substrate of 0.63 eV, against a bar of 0.40 and 1.31 for predicting no change", "least_change_taken_as_resolved": "0.65 eV"}, "hole barrier": {"bar": "missed, with an error in a change of substrate of 0.80 eV, against a bar of 0.40 and 1.71 for predicting no change", "least_change_taken_as_resolved": "0.8 eV"}}, "failed": {"a barrier's change between two metals on one substrate": "an error of 0.44 eV, against a bar of 0.40 and 0.38 for predicting no change", "work of separation": "an error in a change of 1.04 J/m², against a bar of 0.45 and 0.54 for predicting no change"}}, "known_limit": "Against measurements of liquid metals on crystals with a gap, this method's works of separation did worse than predicting no change. They are those of ideal, clean faces, and can be many times the measured ones, above all on diamond, SiC and nitrides.", "warnings": ["Nothing tests how far the two crystals would react in time, or whether this interface could be grown. Other faces, endings or oxygen contents can give very different values."], "substrate": {"formula": "SrHBr", "space_group": "P4/nmm", "lattice_lengths_A": [4.213, 4.213, 7.243], "face": "(001)", "cells_in_the_ending": 1, "outer_planes_before_relaxing": "Br, Sr at 1.2 Å, H₂ at 2.5 Å", "on_the_relaxed_bare_face": "each element's outermost atom lies at a depth of 0.0 Å for Br, 1.3 Å for Sr and 2.6 Å for H", "hse06_gap_eV": 4.78, "r2scan_rvv10_gap_without_spin_orbit_coupling_eV": 4.16, "spin_orbit_coupling_included": true, "bare_ionisation_energy_eV": 6.97, "bare_electron_affinity_eV": 2.19}, "film": {"formula": "Ca", "space_group": "Fm-3m", "lattice_lengths_A": [5.555, 5.555, 5.555], "face": "(100)", "cells_in_the_ending": 1, "outer_planes_before_relaxing": "Ca, Ca at 2.8 Å", "note": "The lattice lengths are the unstrained crystal's, and the bare levels the strained film's.", "bare_work_function_eV": 2.85}, "fit": "9 cells of Ca(100) on 8 of SrHBr(001), with [01-1] along [110], in 142.0 Å² and 189 atoms; the film is strained by +1.1% and +1.1% in the plane and −1.7% along its normal", "values": {"electron_barrier_eV": 0.33, "hole_barrier_eV": 4.45, "work_of_separation_J_per_m2": 0.25, "shortest_distance_across_A": 3.06, "interface_dipole_eV": 0.33}, "standard_errors": {}, "definitions": {"electron_barrier_eV": "The substrate's conduction edge less the Fermi level.", "hole_barrier_eV": "The Fermi level less the substrate's valence edge.", "work_of_separation_J_per_m2": "The energy to part the interface into two relaxed slabs, with the film still strained.", "shortest_distance_across_A": "The shortest distance between an atom of the substrate and one of the film.", "interface_dipole_eV": "How far joining raises the film's levels against the substrate's, from where a common vacuum level puts them."}, "search": ["the learned potential PET-MAD, with D3's dispersion, relaxed 32 placings, and has a work of separation of 0.32 J/m² for this one", "SrHBr ends, before relaxing and in one cell of its face, in Br, Sr at 1.2 Å, H₂ at 2.5 Å"], "other_endings": [], "bonding": "shortest distance across 3.06 Å (Ca–Br, the film's atom first); contacts within 1.17 times their covalent radii and 0.7 Å of both atoms' shortest: Ca–Br 4.2 per nm² at 3.06–3.29 Å", "structure": {"cell_A": [[8.426, 8.426, 0.0], [-8.426, 8.426, 0.0], [0.0, 0.0, 48.0]], "symbols": "Br Sr H H Sr Br Br Sr H H Sr Br Br Sr H H Sr Br Br Sr H H Sr Br Br Sr H H Sr Br Br Sr H H Sr Br Br Sr H H Sr Br Br Sr H H Sr Br Br Sr H H Sr Br Br Sr H H Sr Br Br Sr H H Sr Br Br Sr H H Sr Br Br Sr H H Sr Br Br Sr H H Sr Br Br Sr H H Sr Br Br Sr H H Sr Br Br Sr H H Sr Br Br Sr H H Sr Br Br Sr H H Sr Br Br Sr H H Sr Br Br Sr H H Sr Br Br Sr H H Sr Br Br Sr H H Sr Br Br Sr H H Sr Br Ca Ca Ca Ca Ca Ca Ca Ca Ca Ca Ca Ca Ca Ca Ca Ca Ca Ca Ca Ca Ca Ca Ca Ca Ca Ca Ca Ca Ca Ca Ca Ca Ca Ca Ca Ca Ca Ca Ca Ca Ca Ca Ca Ca Ca", "substrate_atoms": 144, "positions_from_the_learned_potential_A": [[-2.11, 4.22, 7.28], [-4.21, 6.32, 8.56], [-4.21, 4.22, 9.9], [-2.11, 6.32, 9.89], [-2.11, 4.22, 11.24], [-4.21, 6.32, 12.42], [-2.11, 4.21, 14.62], [-4.21, 6.32, 15.78], [-4.21, 4.21, 17.14], [-2.11, 6.32, 17.14], [-2.11, 4.21, 18.5], [-4.21, 6.32, 19.66], [-2.11, 4.21, 21.86], [-4.21, 6.32, 22.93], [4.21, 12.63, 24.36], [-2.11, 6.32, 24.37], [-2.12, 4.21, 25.61], [-4.2, 6.21, 27.12], [-2.11, 8.43, 7.28], [-4.21, 10.53, 8.56], [-4.21, 8.43, 9.9], [-2.11, 10.53, 9.89], [-2.11, 8.43, 11.24], [-4.21, 10.53, 12.42], [-2.11, 8.43, 14.62], [-4.21, 10.53, 15.78], [-4.21, 8.43, 17.14], [-2.11, 10.53, 17.14], [-2.11, 8.43, 18.5], [-4.21, 10.53, 19.66], [-2.11, 8.43, 21.86], [-4.21, 10.54, 22.93], [-4.22, 8.41, 24.4], [-2.1, 10.53, 24.38], [-2.09, 8.43, 25.61], [-4.16, 10.52, 27.04], [-6.32, 8.43, 7.28], [0.0, 2.11, 8.56], [0.0, 0.0, 9.9], [2.1, 2.11, 9.89], [-6.33, 8.43, 11.24], [0.0, 2.11, 12.42], [-6.32, 8.43, 14.62], [0.0, 2.11, 15.78], [0.0, 0.0, 17.14], [2.11, 2.11, 17.14], [-6.32, 8.43, 18.5], [0.0, 2.11, 19.66], [-6.32, 8.43, 21.86], [-0.0, 2.11, 22.93], [0.0, 16.84, 24.39], [2.1, 2.11, 24.4], [-6.32, 8.41, 25.63], [-0.05, 2.09, 27.04], [2.11, 4.22, 7.28], [0.0, 6.32, 8.56], [0.0, 4.22, 9.9], [2.1, 6.32, 9.89], [2.1, 4.22, 11.24], [0.0, 6.32, 12.42], [2.11, 4.21, 14.62], [0.0, 6.32, 15.78], [0.0, 4.21, 17.14], [2.11, 6.32, 17.14], [2.11, 4.21, 18.5], [0.0, 6.32, 19.66], [2.11, 4.21, 21.86], [0.0, 6.32, 22.93], [0.0, 4.22, 24.4], [2.1, 6.32, 24.39], [2.11, 4.23, 25.63], [-0.04, 6.41, 27.11], [2.11, 8.43, 7.28], [0.0, 10.53, 8.56], [0.0, 8.43, 9.9], [2.1, 10.53, 9.89], [2.1, 8.43, 11.24], [0.0, 10.53, 12.42], [2.11, 8.43, 14.62], [0.0, 10.53, 15.78], [0.0, 8.43, 17.14], [2.11, 10.53, 17.14], [2.11, 8.43, 18.5], [0.0, 10.53, 19.66], [2.11, 8.43, 21.86], [0.0, 10.53, 22.93], [-0.0, 8.43, 24.36], [2.11, 10.53, 24.33], [2.11, 8.45, 25.62], [0.1, 10.53, 27.12], [2.11, 12.64, 7.28], [0.0, 14.75, 8.56], [0.0, 12.64, 9.9], [2.1, 14.75, 9.89], [2.1, 12.64, 11.24], [0.0, 14.75, 12.42], [2.11, 12.64, 14.62], [0.0, 14.75, 15.78], [0.0, 12.64, 17.14], [2.11, 14.75, 17.14], [2.11, 12.64, 18.5], [0.0, 14.75, 19.66], [2.11, 12.64, 21.86], [-0.0, 14.74, 22.93], [-0.0, 12.63, 24.36], [2.1, 14.75, 24.39], [2.11, 12.62, 25.62], [-0.03, 14.64, 27.11], [-2.11, 12.64, 7.28], [4.21, 6.32, 8.56], [4.22, 4.22, 9.9], [6.31, 6.32, 9.89], [-2.11, 12.64, 11.24], [4.21, 6.32, 12.42], [-2.11, 12.64, 14.62], [4.21, 6.32, 15.78], [4.21, 4.21, 17.14], [6.32, 6.32, 17.14], [-2.11, 12.64, 18.5], [4.21, 6.32, 19.66], [-2.11, 12.64, 21.86], [4.21, 6.33, 22.93], [4.21, 4.22, 24.4], [6.32, 6.32, 24.37], [-2.09, 12.64, 25.61], [4.23, 6.41, 27.11], [6.32, 8.43, 7.28], [4.21, 10.53, 8.56], [4.22, 8.43, 9.9], [6.31, 10.53, 9.89], [6.31, 8.43, 11.24], [4.21, 10.53, 12.42], [6.32, 8.43, 14.62], [4.21, 10.53, 15.78], [4.21, 8.43, 17.14], [6.32, 10.53, 17.14], [6.32, 8.43, 18.5], [4.21, 10.53, 19.66], [6.32, 8.43, 21.86], [4.21, 10.54, 22.93], [4.21, 8.43, 24.36], [6.31, 10.54, 24.37], [6.3, 8.43, 25.61], [4.13, 10.53, 27.11], [-3.53, 4.89, 40.72], [-0.72, 4.89, 38.08], [-3.53, 4.9, 35.37], [-0.77, 4.88, 32.64], [-3.61, 4.99, 29.94], [-0.72, 7.7, 40.72], [2.08, 7.7, 38.08], [-0.73, 7.7, 35.37], [2.08, 7.74, 32.63], [-0.64, 7.59, 29.94], [2.09, 10.51, 40.72], [4.89, 10.51, 38.08], [2.08, 10.51, 35.37], [4.87, 10.51, 32.57], [2.07, 10.52, 29.84], [-0.72, 2.08, 40.72], [-6.34, 10.51, 38.08], [-0.73, 2.09, 35.37], [-6.34, 10.51, 32.69], [-0.69, 2.09, 29.98], [2.09, 4.89, 40.72], [-3.53, 13.32, 38.08], [2.08, 4.9, 35.37], [-3.49, 13.31, 32.64], [2.1, 4.89, 30.18], [4.9, 7.7, 40.72], [-0.72, 16.13, 38.08], [4.89, 7.7, 35.37], [7.66, 7.72, 32.64], [4.82, 7.62, 29.94], [-6.34, 7.7, 40.72], [-3.53, 7.7, 38.08], [-6.34, 7.7, 35.37], [-3.49, 7.71, 32.64], [-6.33, 7.71, 30.18], [-3.53, 10.51, 40.72], [-0.72, 10.51, 38.08], [-3.53, 10.51, 35.37], [-0.71, 10.51, 32.57], [-3.54, 10.51, 29.98], [-0.72, 13.32, 40.72], [2.08, 13.32, 38.08], [-0.73, 13.32, 35.37], [2.08, 13.29, 32.63], [-0.64, 13.44, 29.94]], "relaxed_positions_A": [[-2.11, 4.22, 7.28], [-4.21, 6.32, 8.56], [-4.21, 4.22, 9.9], [-2.11, 6.32, 9.89], [-2.11, 4.22, 11.24], [-4.21, 6.32, 12.42], [-2.11, 4.21, 14.62], [-4.21, 6.32, 15.78], [-4.21, 4.21, 17.14], [-2.11, 6.32, 17.14], [-2.11, 4.21, 18.5], [-4.21, 6.32, 19.66], [-2.11, 4.21, 21.86], [-4.21, 6.31, 23.01], [4.22, 12.64, 24.37], [-2.11, 6.32, 24.38], [-2.11, 4.21, 25.71], [-4.21, 6.27, 26.96], [-2.11, 8.43, 7.28], [-4.21, 10.53, 8.56], [-4.21, 8.43, 9.9], [-2.11, 10.53, 9.89], [-2.11, 8.43, 11.24], [-4.21, 10.53, 12.42], [-2.11, 8.43, 14.62], [-4.21, 10.53, 15.78], [-4.21, 8.43, 17.14], [-2.11, 10.53, 17.14], [-2.11, 8.43, 18.5], [-4.21, 10.53, 19.66], [-2.11, 8.43, 21.86], [-4.21, 10.53, 23.02], [-4.22, 8.42, 24.39], [-2.11, 10.53, 24.38], [-2.1, 8.42, 25.72], [-4.18, 10.53, 26.91], [-6.32, 8.43, 7.28], [0.0, 2.11, 8.56], [0.0, 0.0, 9.9], [2.1, 2.11, 9.89], [-6.33, 8.43, 11.24], [0.0, 2.11, 12.42], [-6.32, 8.43, 14.62], [0.0, 2.11, 15.78], [0.0, 0.0, 17.14], [2.11, 2.11, 17.14], [-6.32, 8.43, 18.5], [0.0, 2.11, 19.66], [-6.32, 8.43, 21.86], [-0.0, 2.11, 23.02], [0.0, 16.85, 24.39], [2.11, 2.11, 24.4], [-6.32, 8.41, 25.72], [-0.03, 2.11, 26.91], [2.11, 4.22, 7.28], [0.0, 6.32, 8.56], [0.0, 4.22, 9.9], [2.1, 6.32, 9.89], [2.1, 4.22, 11.24], [0.0, 6.32, 12.42], [2.11, 4.21, 14.62], [0.0, 6.32, 15.78], [0.0, 4.21, 17.14], [2.11, 6.32, 17.14], [2.11, 4.21, 18.5], [0.0, 6.32, 19.66], [2.11, 4.21, 21.86], [-0.0, 6.32, 23.01], [0.0, 4.22, 24.39], [2.11, 6.31, 24.38], [2.11, 4.22, 25.72], [-0.01, 6.37, 26.96], [2.11, 8.43, 7.28], [0.0, 10.53, 8.56], [0.0, 8.43, 9.9], [2.1, 10.53, 9.89], [2.1, 8.43, 11.24], [0.0, 10.53, 12.42], [2.11, 8.43, 14.62], [0.0, 10.53, 15.78], [0.0, 8.43, 17.14], [2.11, 10.53, 17.14], [2.11, 8.43, 18.5], [0.0, 10.53, 19.66], [2.11, 8.43, 21.86], [0.0, 10.53, 23.02], [-0.0, 8.42, 24.37], [2.11, 10.53, 24.35], [2.11, 8.43, 25.72], [0.05, 10.53, 26.94], [2.11, 12.64, 7.28], [0.0, 14.75, 8.56], [0.0, 12.64, 9.9], [2.1, 14.75, 9.89], [2.1, 12.64, 11.24], [0.0, 14.75, 12.42], [2.11, 12.64, 14.62], [0.0, 14.75, 15.78], [0.0, 12.64, 17.14], [2.11, 14.75, 17.14], [2.11, 12.64, 18.5], [0.0, 14.75, 19.66], [2.11, 12.64, 21.86], [0.0, 14.74, 23.01], [-0.0, 12.64, 24.37], [2.11, 14.75, 24.38], [2.11, 12.63, 25.72], [-0.01, 14.7, 26.96], [-2.11, 12.64, 7.28], [4.21, 6.32, 8.56], [4.22, 4.22, 9.9], [6.31, 6.32, 9.89], [-2.11, 12.64, 11.24], [4.21, 6.32, 12.42], [-2.11, 12.64, 14.62], [4.21, 6.32, 15.78], [4.21, 4.21, 17.14], [6.32, 6.32, 17.14], [-2.11, 12.64, 18.5], [4.21, 6.32, 19.66], [-2.11, 12.64, 21.86], [4.21, 6.32, 23.01], [4.21, 4.22, 24.39], [6.32, 6.32, 24.38], [-2.1, 12.64, 25.72], [4.22, 6.37, 26.96], [6.32, 8.43, 7.28], [4.21, 10.53, 8.56], [4.22, 8.43, 9.9], [6.31, 10.53, 9.89], [6.31, 8.43, 11.24], [4.21, 10.53, 12.42], [6.32, 8.43, 14.62], [4.21, 10.53, 15.78], [4.21, 8.43, 17.14], [6.32, 10.53, 17.14], [6.32, 8.43, 18.5], [4.21, 10.53, 19.66], [6.32, 8.43, 21.86], [4.21, 10.53, 23.02], [4.22, 8.42, 24.37], [6.32, 10.53, 24.37], [6.31, 8.42, 25.72], [4.17, 10.53, 26.94], [-3.53, 4.89, 40.69], [-0.72, 4.9, 38.06], [-3.53, 4.9, 35.35], [-0.78, 4.88, 32.64], [-3.63, 5.01, 29.93], [-0.72, 7.7, 40.69], [2.09, 7.71, 38.06], [-0.72, 7.71, 35.35], [2.09, 7.74, 32.62], [-0.62, 7.6, 29.93], [2.09, 10.51, 40.69], [4.9, 10.51, 38.06], [2.09, 10.52, 35.35], [4.89, 10.52, 32.6], [2.08, 10.52, 29.9], [-0.72, 2.09, 40.69], [-6.34, 10.51, 38.06], [-0.72, 2.09, 35.35], [-6.34, 10.52, 32.68], [-0.7, 2.09, 29.9], [2.09, 4.89, 40.69], [-3.53, 13.32, 38.06], [2.09, 4.9, 35.35], [-3.48, 13.3, 32.64], [2.09, 4.89, 30.19], [4.9, 7.7, 40.69], [-0.72, 16.13, 38.06], [4.89, 7.71, 35.35], [7.65, 7.73, 32.64], [4.8, 7.6, 29.92], [-6.33, 7.7, 40.69], [-3.53, 7.71, 38.06], [-6.34, 7.71, 35.35], [-3.48, 7.73, 32.64], [-6.34, 7.72, 30.18], [-3.53, 10.51, 40.69], [-0.72, 10.51, 38.06], [-3.53, 10.52, 35.35], [-0.72, 10.52, 32.6], [-3.55, 10.52, 29.9], [-0.72, 13.32, 40.69], [2.09, 13.32, 38.06], [-0.72, 13.33, 35.35], [2.09, 13.3, 32.62], [-0.63, 13.44, 29.93]], "largest_force_eV_per_A": 0.016}, "run_times": ["structure search with the learned potential PET-MAD and D3 (189 atoms): 136 s on 16 vCPUs (Intel Xeon).", "r²SCAN+rVV10 potentials and edges of a bulk crystal in our DFT code (6 atoms): 4 s on 16 vCPUs (AMD EPYC).", "HSE06 band edges of a bulk crystal in our DFT code (6 atoms): 7 s on 16 vCPUs (AMD EPYC).", "r²SCAN+rVV10 relaxation of a slab in our DFT code, 2 runs (144 to 189 atoms): 125 to 796 s each on 16 vCPUs (Intel Xeon).", "r²SCAN+rVV10 single point of a slab in our DFT code (189 atoms): 407 s on 60 vCPUs (Intel Xeon).", "r²SCAN+rVV10 single point of a slab in our DFT code (144 atoms): 370 s on 16 vCPUs (Intel Xeon).", "r²SCAN+rVV10 relaxation of a slab in our DFT code (45 atoms): 58 s on 16 vCPUs (Intel Xeon).", "r²SCAN+rVV10 single point of a slab in our DFT code (45 atoms): 141 s on 16 vCPUs (Intel Xeon)."]}